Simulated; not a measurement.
{"material": "amorphous As₃₂Se₆₈", "family": "chalcogenide glasses", "design": {"Ge": 0, "As": 32, "Sb": 0, "Si": 0, "Ga": 0, "chalcogens": {"Se": 100}}, "nominal_atomic_percent": {"As": 32, "Se": 68.0}, "method": "One small cell of this glass, which a learned potential quenched from the melt. r²SCAN-D3 in the DFT code relaxed the atoms without spin, in a cell whose volume the potential had set, and HSE06 was run on the result. A gap lies between a cell's highest filled and lowest empty levels at Γ. The gap without tail states leaves about four orbitals per hundred atoms out of each band. The formation energy is from the elements' crystals, with no correction. The quench is many orders of magnitude faster than any real melt's, and the glass has no hydrogen or pores, so a deposited film may be denser or lighter. This composition may crystallise or unmix when it is really melted. In tests r²SCAN-D3 lowered the potential's resting cells by 20 to 75 meV/atom, so the potential's structures are approximate.", "check_against_measurements": "None of these values has been checked against measurements.", "atoms_in_the_cell": {"As": 26, "Se": 55}, "shows_crystalline_order": false, "formation_energy_ev_per_atom": 0.001, "r2scan_gap_ev": 0.646, "r2scan_gap_without_tail_states_ev": 1.615, "hse06_gap_ev": 1.122, "hse06_gap_without_tail_states_ev": 2.137, "relaxation": {"converged": true, "steps": 23, "energy_change_ev": -2.725, "largest_force_left_ev_per_angstrom": 0.054}, "structure_from_the_learned_potential": {"cubic_cell_side_angstrom": 13.506, "positions_angstrom": {"As": [[0.151, 4.559, 1.798], [2.431, 2.697, 5.134], [8.868, 10.009, 0.154], [8.855, 6.937, 9.901], [0.278, 9.158, 4.9], [12.124, 1.753, 13.397], [3.151, 4.246, 8.457], [2.69, 0.5, 13.246], [5.37, 5.854, 10.782], [2.871, 9.744, 9.16], [2.497, 1.326, 9.847], [6.099, 8.418, 3.603], [6.065, 10.269, 7.733], [0.571, 8.109, 11.304], [7.243, 13.401, 0.457], [5.848, 13.102, 5.964], [11.15, 7.672, 7.158], [12.457, 12.128, 6.109], [9.065, 0.723, 3.527], [3.863, 0.496, 3.038], [0.58, 10.027, 8.209], [10.159, 0.989, 7.24], [3.424, 7.172, 1.871], [8.436, 6.359, 4.378], [10.993, 6.589, 1.786], [1.629, 5.89, 5.823]], "Se": [[10.291, 7.66, 11.783], [11.51, 10.063, 2.258], [8.934, 1.423, 1.234], [4.013, 1.985, 8.071], [7.819, 11.47, 1.787], [11.077, 11.04, 0.14], [0.303, 10.28, 2.731], [11.315, 4.245, 2.362], [5.161, 5.602, 8.399], [11.414, 3.978, 8.63], [0.498, 3.238, 13.295], [11.869, 4.414, 10.895], [10.083, 5.766, 6.112], [6.978, 10.988, 5.603], [6.467, 7.057, 5.594], [6.831, 4.162, 13.479], [8.373, 1.231, 8.875], [12.991, 10.058, 10.338], [7.057, 2.857, 5.744], [10.547, 12.165, 7.595], [5.291, 12.502, 8.24], [6.93, 4.005, 11.109], [0.407, 3.804, 5.833], [7.987, 10.853, 11.539], [13.097, 6.622, 0.65], [7.654, 3.289, 8.008], [0.746, 12.384, 7.723], [1.941, 9.451, 12.84], [12.476, 0.899, 5.205], [11.442, 0.308, 3.189], [9.115, 2.954, 4.544], [2.748, 3.583, 10.75], [5.751, 6.577, 2.064], [5.003, 2.837, 0.648], [10.475, 2.936, 12.034], [0.341, 6.909, 4.061], [12.963, 0.393, 11.566], [5.592, 2.32, 2.885], [0.768, 12.517, 12.935], [6.806, 7.833, 10.765], [11.366, 9.129, 5.233], [9.309, 8.735, 8.336], [2.204, 7.484, 9.636], [8.449, 13.108, 11.882], [12.013, 1.714, 8.619], [9.373, 6.294, 13.46], [8.691, 8.564, 3.461], [3.681, 12.595, 5.02], [3.41, 4.847, 4.564], [3.799, 8.051, 13.118], [3.958, 13.496, 11.243], [3.51, 9.081, 3.296], [3.801, 12.434, 1.181], [3.923, 9.318, 7.05], [1.817, 1.793, 2.973]]}}, "structure_relaxed_by_dft": {"cubic_cell_side_angstrom": 13.506, "positions_angstrom": {"As": [[0.445, 4.436, 1.558], [3.15, 2.773, 4.984], [8.366, 9.981, 0.471], [9.12, 6.69, 10.367], [13.482, 8.596, 4.901], [12.089, 2.179, 12.869], [4.019, 4.413, 8.191], [2.309, 0.686, 13.445], [5.549, 5.689, 11.24], [2.859, 9.899, 8.947], [2.609, 1.83, 9.733], [5.885, 8.681, 3.704], [5.912, 10.028, 7.693], [0.739, 7.83, 10.956], [7.197, 0.159, 0.263], [5.752, 12.899, 6.032], [10.889, 7.38, 7.362], [12.44, 12.158, 5.816], [9.42, 0.845, 3.232], [3.768, 0.017, 3.014], [0.59, 9.963, 7.952], [10.311, 1.097, 7.204], [3.176, 7.144, 1.605], [7.856, 6.29, 4.598], [11.435, 6.544, 2.051], [1.856, 5.797, 5.796]], "Se": [[10.635, 7.796, 11.928], [11.019, 10.687, 2.755], [9.185, 1.426, 0.93], [4.702, 2.082, 8.524], [7.244, 11.732, 1.707], [10.605, 10.955, 0.47], [13.192, 9.656, 2.736], [11.616, 4.1, 2.025], [5.871, 5.81, 8.889], [11.977, 3.907, 8.071], [0.703, 3.311, 12.877], [12.278, 4.777, 10.22], [9.661, 5.746, 6.065], [7.111, 10.91, 5.821], [6.002, 7.316, 5.772], [6.656, 4.149, 0.489], [8.435, 1.091, 8.714], [12.826, 9.535, 9.962], [7.281, 2.781, 5.529], [10.358, 12.237, 7.032], [5.259, 12.342, 8.288], [6.783, 3.631, 11.711], [1.271, 3.458, 6.306], [7.614, 10.668, 11.773], [13.493, 6.698, 0.83], [7.855, 3.173, 7.761], [0.469, 12.347, 7.695], [1.66, 9.55, 12.399], [12.6, 0.98, 5.129], [11.837, 0.724, 2.925], [9.247, 3.071, 4.181], [2.702, 4.258, 10.195], [5.627, 7.129, 1.88], [4.814, 3.156, 1.483], [10.695, 3.698, 11.54], [13.206, 6.177, 4.79], [12.817, 0.435, 11.352], [5.731, 1.454, 2.952], [0.345, 12.812, 13.141], [7.178, 7.436, 11.599], [11.177, 9.142, 5.773], [9.193, 8.461, 8.71], [2.47, 7.543, 9.323], [8.366, 12.877, 11.802], [12.41, 1.61, 8.421], [9.685, 7.065, 0.449], [8.338, 8.377, 3.502], [3.732, 11.964, 4.901], [3.39, 4.994, 4.115], [3.665, 8.722, 13.294], [3.699, 0.546, 11.471], [2.685, 8.397, 3.542], [3.423, 12.281, 1.049], [3.713, 9.599, 6.692], [2.029, 1.63, 3.079]]}}, "run_times": ["a learned potential's quench at 0.5 K/ps in LAMMPS, 4 melts to a run, 4 runs (400 atoms): 6,256 to 6,819 s each on 4 vCPUs (AMD EPYC).", "a learned potential's quench of 6 small cells in LAMMPS (81 atoms): 278 s on 4 vCPUs (AMD EPYC).", "r²SCAN-D3 relaxation, 6 runs (81 to 82 atoms): 177 to 1,015 s each on 16 vCPUs (AMD EPYC, Intel Xeon).", "r²SCAN-D3 single point, 6 runs (81 to 82 atoms): 8 to 16 s each on 16 vCPUs (AMD EPYC).", "HSE06 single point, 6 runs (81 to 82 atoms): 34 to 74 s each on 16 vCPUs (AMD EPYC, Intel Xeon)."]}